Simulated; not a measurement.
{"series": "Rh clusters on θ-TaN(0001), with a full layer of NH in the places of the next N", "what_changes": "the number of atoms", "about": "These values are gathered from the members' own records, and the series may have further members that aren't given here. A pair of members is compared in the methods that have both. The methods disagree on it if two put it in opposite orders, each by more than any stated margin, and it's otherwise too close to tell if one is within that margin. Signs are counted likewise. A percentage is null where the mean size is within the margin. Agreement between methods doesn't show that they're right.", "quantities": [{"quantity": "energy per atom over the bulk metal, in eV", "methods_and_checks": ["Slab DFT in our DFT code, on the lowest flat and heaped clusters that a search with learned potentials and DFT found. Each semilocal method relaxed those, and any hybrid's or VASP's values are single points. A positive binding is a gain. One that breaks or much stretches a bond of the slab counts as reacted, and is used only where no other was found, or where most clusters react. A cluster is heaped if an atom sits on top of others, or stands over 1.2 Å above one and clearly further from the slab, so an upright one counts. Any other is called flat, and can be tilted, puckered or even three-dimensional. Either may be a saddle. This method missed our own marks against measurements. In r²SCAN+rVV10, dimers' binding on metals had a median error of 47% (0.09 eV; always guessing the measured median gives 34%), too strong in 6 of 14, with the right sign in 10 of 11 changes over 0.1 eV. Lone atoms' binding, nearly all on metals, had a median error of 26% (0.53 eV; always guessing the measured median gives 15%), too strong in 21 of 26, with the right sign in 48 of 62 changes over 0.1 eV. Whether the flat cluster of six is the lower gave the observed wetting in 50 of 59 pairs, and wrongly said 'wets' in 9 and 'does not wet' in 0, while guessing that metals alone are wetted gets 50. No nitride, silica or passivated face was among these. The search can miss a form's lowest cluster, and the slab, its mesh or a sheet's cell can be too small. A search of twice the effort from another seed, on 25 random pairs whose surface mostly stays intact, ended over 0.1 eV lower for 8 of 129 structures and as much higher for 1 (by at most 1.2 eV, or 11% of that one's binding against free atoms). It found 6 forms that the first hadn't, and missed 3. With a denser mesh (and a metal one layer thicker) or a wider sheet, the binding per atom of 12 clusters of four against free atoms moved by at most 0.09 eV (2%). Heaped less flat moved by at most 0.11 eV (10% of its mean size), but for one case whose new search missed the lowest heap, by 2.0 eV."], "members": [{"member": "3 atoms", "note": "Its own record lists doubts.", "PBEsol": 2.25}, {"member": "4 atoms", "note": "A reacted structure lies 2.1 eV lower in PBEsol. Its own record lists doubts.", "PBEsol": 2.91, "r²SCAN+rVV10": 2.8, "RPBE": 2.41}, {"member": "5 atoms", "note": "A reacted structure lies 1.6 eV lower in PBEsol. Its own record lists doubts.", "PBEsol": 2.65, "r²SCAN+rVV10": 2.56, "RPBE": 2.25}, {"member": "6 atoms", "note": "Its flat form's atoms differ in height by 1.2 Å, so that form isn't a level layer. A reacted structure lies 2.2 eV lower in PBEsol. Its own record lists doubts.", "PBEsol": 2.51, "r²SCAN+rVV10": 2.42, "RPBE": 2.07}], "agreement": {"margin": 0.04, "all methods": {"on_each_member's_sign": {"agree": 3, "disagree": 0}, "on_each_pair's_order": {"agree": 3, "disagree": 0}}, "r²SCAN+rVV10 against PBEsol": {"on_each_member's_sign": {"agree": 3, "disagree": 0}, "on_each_pair's_order": {"agree": 3, "disagree": 0}, "mean_difference": -0.0967, "mean_absolute_difference_as_percent_of_the_mean_size": 3.6, "mean_absolute_difference_in_changes_between_members_as_percent_of_their_mean_size": 5.0}, "RPBE against PBEsol": {"on_each_member's_sign": {"agree": 3, "disagree": 0}, "on_each_pair's_order": {"agree": 3, "disagree": 0}, "mean_difference": -0.447, "mean_absolute_difference_as_percent_of_the_mean_size": 16.6, "mean_absolute_difference_in_changes_between_members_as_percent_of_their_mean_size": 25.0}}}, {"quantity": "binding of the last atom, against a lone adatom, in eV", "methods_and_checks": ["Slab DFT in our DFT code, on the lowest flat and heaped clusters that a search with learned potentials and DFT found. Each semilocal method relaxed those, and any hybrid's or VASP's values are single points. A positive binding is a gain. One that breaks or much stretches a bond of the slab counts as reacted, and is used only where no other was found, or where most clusters react. A cluster is heaped if an atom sits on top of others, or stands over 1.2 Å above one and clearly further from the slab, so an upright one counts. Any other is called flat, and can be tilted, puckered or even three-dimensional. Either may be a saddle. This method missed our own marks against measurements. In r²SCAN+rVV10, dimers' binding on metals had a median error of 47% (0.09 eV; always guessing the measured median gives 34%), too strong in 6 of 14, with the right sign in 10 of 11 changes over 0.1 eV. Lone atoms' binding, nearly all on metals, had a median error of 26% (0.53 eV; always guessing the measured median gives 15%), too strong in 21 of 26, with the right sign in 48 of 62 changes over 0.1 eV. Whether the flat cluster of six is the lower gave the observed wetting in 50 of 59 pairs, and wrongly said 'wets' in 9 and 'does not wet' in 0, while guessing that metals alone are wetted gets 50. No nitride, silica or passivated face was among these. The search can miss a form's lowest cluster, and the slab, its mesh or a sheet's cell can be too small. A search of twice the effort from another seed, on 25 random pairs whose surface mostly stays intact, ended over 0.1 eV lower for 8 of 129 structures and as much higher for 1 (by at most 1.2 eV, or 11% of that one's binding against free atoms). It found 6 forms that the first hadn't, and missed 3. With a denser mesh (and a metal one layer thicker) or a wider sheet, the binding per atom of 12 clusters of four against free atoms moved by at most 0.09 eV (2%). Heaped less flat moved by at most 0.11 eV (10% of its mean size), but for one case whose new search missed the lowest heap, by 2.0 eV."], "members": [{"member": "5 atoms", "note": "A reacted structure lies 1.6 eV lower in PBEsol. Its own record lists doubts.", "PBEsol": 2.41, "r²SCAN+rVV10": 2.38, "RPBE": 2.46}, {"member": "6 atoms", "note": "Its flat form's atoms differ in height by 1.2 Å, so that form isn't a level layer. A reacted structure lies 2.2 eV lower in PBEsol. Its own record lists doubts.", "PBEsol": 2.2, "r²SCAN+rVV10": 2.21, "RPBE": 2.88}], "agreement": {"margin": 0.05, "all methods": {"on_each_member's_sign": {"agree": 2, "disagree": 0}, "on_each_pair's_order": {"agree": 0, "disagree": 1}}, "r²SCAN+rVV10 against PBEsol": {"on_each_member's_sign": {"agree": 2, "disagree": 0}, "on_each_pair's_order": {"agree": 1, "disagree": 0}, "mean_difference": -0.01, "mean_absolute_difference_as_percent_of_the_mean_size": 0.9, "mean_absolute_difference_in_changes_between_members_as_percent_of_their_mean_size": 19.0}, "RPBE against PBEsol": {"on_each_member's_sign": {"agree": 2, "disagree": 0}, "on_each_pair's_order": {"agree": 0, "disagree": 1}, "mean_difference": 0.365, "mean_absolute_difference_as_percent_of_the_mean_size": 15.8, "mean_absolute_difference_in_changes_between_members_as_percent_of_their_mean_size": 300.0}}}]}